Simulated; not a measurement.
{"material": "P3₁21 Te(10-10) on Pnma CuSbS₂(100)", "family": "junctions of semiconductors and insulators", "design": {"substrate": "CuSbS2", "film": "Te", "fit": 1}, "method": "One abrupt interface between two stoichiometric slabs in vacuum, at 0 K, with the film strained to the substrate. Indices are on the axes of each space group's standard setting. Each crystal was relaxed beforehand in r²SCAN+rVV10 in VASP. The learned potential PET-MAD ranked its faces and endings, and with D3 chose the arrangement, and but for magnetic metals and some other magnets set the film's thinning and inner displacements and each slab's far face, which DFT holds as they are. r²SCAN+rVV10 in our DFT code (PAW, 480 eV, dipole correction) relaxed up to 6 Å on each side of the interface, and the same atoms of each slab alone, for up to three pairs of endings. The values are those of the pair with the highest work of separation less the cost of its two cuts, which is the potential's less what the bare slabs gain in DFT. Band edges are those of the unstrained bulk crystals in HSE06, plus any spin–orbit shift from r²SCAN in VASP, lined up by the atoms' potentials in each slab's middle, and followed to the interface along any field there.", "check_against_measurements": {"summary": "The valence offsets were compared with published measurements on 103 pairs, whatever face was measured, and the conduction offsets on 40, many of them derived from measured gaps. They were 0.91 and 0.93 eV off (root mean square). Half of the valence offsets were within 0.38 eV, but 19 missed by over 1 eV, and the worst by 3.9 eV. Sorted afterwards, those with a face that is said to be made neutral by a partly filled plane, or with a warning of a field, did no better than predicting no change, and those with a gap of over 6 eV were about 1.2 eV off. The work and the dipole are unchecked. About a fifth of the library was added after this comparison: most of its magnets, ordered alloys and semimetals, every crystal of over 24 atoms, and those with Pr, Nd or a noble gas.", "properties": {"valence offset": {"bar": "missed, with a mean error in a change of 0.92 eV, against a bar of 0.35 and 1.76 for predicting no change", "least_change_taken_as_resolved": "0.95 eV"}, "conduction offset": {"bar": "missed, with a mean error in a change of 0.70 eV, against a bar of 0.35 and 1.42 for predicting no change", "least_change_taken_as_resolved": "0.95 eV"}}}, "warnings": ["Nothing tests how far the two crystals would react in time, or whether this interface could be grown. Other faces, endings or oxygen contents can give very different values."], "caution": "Some of these results are doubtful; see the notes after them.", "substrate": {"formula": "CuSbS2", "space_group": "Pnma", "lattice_lengths_A": [6.042, 3.769, 14.415], "face": "(100)", "cells_in_the_ending": 1, "outer_planes_before_relaxing": "S₂, Cu₂Sb₂ at 0.8 Å, S₂ at 1.5 Å", "on_the_relaxed_bare_face": "each element's outermost atom lies at a depth of 0.0 Å for S, 0.4 Å for Sb and 1.1 Å for Cu", "hse06_gap_eV": 1.64, "r2scan_rvv10_gap_without_spin_orbit_coupling_eV": 1.0, "spin_orbit_coupling_included": true, "bare_ionisation_energy_eV": 5.53, "bare_electron_affinity_eV": 3.89}, "film": {"formula": "Te", "space_group": "P3_121", "lattice_lengths_A": [4.467, 4.467, 5.95], "face": "(10-10)", "cells_in_the_ending": 1, "outer_planes_before_relaxing": "Te, Te at 1.0 Å, Te at 2.1 Å", "note": "The lattice lengths are the unstrained crystal's, and the bare levels the strained film's.", "hse06_gap_eV": 0.41, "r2scan_rvv10_gap_without_spin_orbit_coupling_eV": 0.34, "spin_orbit_coupling_included": true, "bare_ionisation_energy_eV": 4.69, "bare_electron_affinity_eV": 4.28}, "fit": "4 cells of Te(10-10) on 2 of CuSbS₂(100), with [1-21-3] along [010], in 108.7 Å² and 200 atoms; the film is strained by +2.7% and −0.4% in the plane and −0.4% along its normal", "values": {"valence_offset_eV": 0.54, "conduction_offset_eV": -0.68, "work_of_separation_J_per_m2": 0.28, "shortest_distance_across_A": 3.3, "interface_dipole_eV": -0.29, "alignment": "straddling (type I), with the lower conduction edge in Te and the higher valence edge in Te"}, "standard_errors": {}, "definitions": {"valence_offset_eV": "The film's valence edge less the substrate's.", "conduction_offset_eV": "The film's conduction edge less the substrate's.", "work_of_separation_J_per_m2": "The energy to part the interface into two relaxed slabs, with the film still strained.", "shortest_distance_across_A": "The shortest distance between an atom of the substrate and one of the film.", "interface_dipole_eV": "How far joining raises the film's levels against the substrate's, from where a common vacuum level puts them."}, "search": ["the learned potential PET-MAD, with D3's dispersion, relaxed 32 placings, and has a work of separation of 0.32 J/m² for this one", "CuSbS₂ ends, before relaxing and in one cell of its face, in S₂, Cu₂Sb₂ at 0.8 Å, S₂ at 1.5 Å", "Te ends, before relaxing and in one cell of its face, in Te, Te at 1.0 Å, Te at 2.1 Å", "Te is chiral, and the search may have laid it in either hand"], "other_endings": [], "bonding": "shortest distance across 3.30 Å (Te–Sb, the film's atom first); contacts within 1.17 times their covalent radii and 0.7 Å of both atoms' shortest: none", "structure": {"cell_A": [[-7.538, 0.0, 0.0], [-3.769, -14.415, 0.0], [0.0, 0.0, 60.48]], "symbols": "S S Sb Cu Cu Sb S S S S Sb Cu Cu Sb S S S S Sb Cu Cu Sb S S S S Sb Cu Cu Sb S S S S Sb Cu Cu Sb S S S S Sb Cu Cu Sb S S S S Sb Cu Cu Sb S S S S Sb Cu Cu Sb S S S S Sb Cu Cu Sb S S S S Sb Cu Cu Sb S S S S Sb Cu Cu Sb S S S S Sb Cu Cu Sb S S S S Sb Cu Cu Sb S S S S Sb Cu Cu Sb S S S S Sb Cu Cu Sb S S S S Sb Cu Cu Sb S S Te Te Te Te Te Te Te Te Te Te Te Te Te Te Te Te Te Te Te Te Te Te Te Te Te Te Te Te Te Te Te Te Te Te Te Te Te Te Te Te Te Te Te Te Te Te Te Te Te Te Te Te Te Te Te Te Te Te Te Te Te Te Te Te Te Te Te Te Te Te Te Te", "substrate_atoms": 128, "positions_from_the_learned_potential_A": [[-4.71, -1.08, 7.39], [-6.59, -4.42, 7.0], [-4.71, -6.01, 7.65], [-6.6, -2.46, 8.06], [-4.71, -10.08, 8.67], [-6.65, -13.6, 7.3], [-4.73, -12.28, 8.63], [-6.59, -8.84, 8.65], [-4.71, -5.73, 10.08], [-6.6, -2.54, 10.3], [-4.72, -0.88, 10.78], [-6.59, -4.74, 10.92], [-4.71, -11.92, 10.9], [-6.6, -8.15, 10.98], [-4.71, -9.79, 11.69], [-6.59, -12.99, 11.68], [-4.71, -1.4, 13.18], [-6.6, -4.64, 13.19], [-4.71, -6.29, 13.8], [-6.6, -2.48, 13.94], [-4.71, -9.69, 13.95], [-6.6, -13.5, 14.08], [-4.71, -11.84, 14.69], [-6.6, -8.61, 14.7], [-4.71, -5.81, 16.2], [-6.6, -2.57, 16.21], [-4.71, -0.92, 16.82], [-6.6, -4.72, 16.96], [-4.71, -11.93, 16.97], [-6.6, -8.12, 17.1], [-4.71, -9.78, 17.72], [-6.6, -13.01, 17.72], [-4.71, -1.4, 19.23], [-6.6, -4.64, 19.23], [-4.71, -6.29, 19.84], [-6.6, -2.48, 19.98], [-4.71, -9.69, 19.99], [-6.6, -13.5, 20.12], [-4.71, -11.84, 20.74], [-6.6, -8.61, 20.74], [-4.71, -5.81, 22.25], [-6.6, -2.57, 22.25], [-4.71, -0.92, 22.86], [-6.6, -4.72, 23.0], [-4.71, -11.93, 23.01], [-6.6, -8.12, 23.15], [-4.71, -9.78, 23.76], [-6.6, -13.01, 23.76], [-4.7, -1.39, 25.28], [-6.57, -4.61, 25.28], [-4.69, -6.31, 25.9], [-6.53, -2.5, 26.14], [-4.73, -9.64, 26.01], [-6.67, -13.56, 26.21], [-4.77, -11.82, 26.67], [-6.63, -8.61, 26.76], [-4.77, -5.78, 28.31], [-6.25, -2.16, 28.42], [-4.12, -1.57, 29.78], [-6.56, -4.35, 28.44], [-4.27, -11.79, 28.81], [-6.71, -8.25, 29.2], [-4.82, -9.83, 29.79], [-7.16, -13.72, 29.24], [-0.94, -1.08, 7.39], [-2.82, -4.42, 7.0], [-8.48, -6.01, 7.65], [-2.83, -2.46, 8.06], [-8.48, -10.08, 8.67], [-10.42, -13.6, 7.3], [-8.5, -12.28, 8.63], [-2.82, -8.84, 8.65], [-8.48, -5.73, 10.08], [-2.83, -2.54, 10.3], [-0.95, -0.88, 10.78], [-2.82, -4.74, 10.92], [-8.48, -11.92, 10.9], [-2.83, -8.15, 10.98], [-8.48, -9.79, 11.69], [-10.36, -12.99, 11.68], [-0.94, -1.4, 13.18], [-2.83, -4.64, 13.19], [-8.48, -6.29, 13.8], [-2.83, -2.48, 13.94], [-8.48, -9.69, 13.95], [-10.36, -13.5, 14.08], [-8.48, -11.84, 14.69], [-2.83, -8.61, 14.7], [-8.48, -5.81, 16.2], [-2.83, -2.57, 16.21], [-0.94, -0.92, 16.82], [-2.83, -4.72, 16.96], [-8.48, -11.93, 16.97], [-2.83, -8.12, 17.1], [-8.48, -9.78, 17.72], [-10.36, -13.01, 17.72], [-0.94, -1.4, 19.23], [-2.83, -4.64, 19.23], [-8.48, -6.29, 19.84], [-2.83, -2.48, 19.98], [-8.48, -9.69, 19.99], [-10.36, -13.5, 20.12], [-8.48, -11.84, 20.74], [-2.83, -8.61, 20.74], [-8.48, -5.81, 22.25], [-2.83, -2.57, 22.25], [-0.94, -0.92, 22.86], [-2.83, -4.72, 23.0], [-8.48, -11.93, 23.01], [-2.83, -8.12, 23.15], [-8.48, -9.78, 23.76], [-10.36, -13.01, 23.76], [-0.89, -1.46, 25.27], [-2.83, -4.63, 25.27], [-8.45, -6.27, 25.9], [-2.82, -2.44, 26.05], [-8.51, -9.67, 26.01], [-10.43, -13.51, 26.18], [-8.54, -11.85, 26.66], [-2.85, -8.59, 26.74], [-8.38, -5.7, 28.29], [-2.5, -2.56, 28.28], [-0.54, -0.31, 29.12], [-2.84, -4.73, 28.4], [-8.87, -12.18, 28.88], [-2.88, -8.3, 29.21], [-8.56, -9.94, 29.62], [-10.53, -12.91, 30.19], [-1.61, -3.84, 53.48], [-2.16, -6.39, 52.57], [-4.79, -6.2, 51.47], [-7.75, -5.65, 49.6], [-3.5, -4.65, 48.6], [-3.33, -8.06, 47.59], [-1.6, -3.85, 45.78], [-2.09, -6.46, 44.75], [-4.74, -6.25, 43.73], [-7.72, -5.65, 41.93], [-3.5, -4.65, 40.89], [-3.33, -8.06, 39.88], [-1.6, -3.85, 38.08], [-2.09, -6.46, 37.04], [-4.73, -6.26, 36.03], [-7.7, -5.58, 34.12], [-3.54, -4.62, 32.99], [-3.2, -8.13, 32.47], [-4.44, -0.24, 53.48], [-4.99, -2.79, 52.57], [-7.61, -2.6, 51.47], [-3.04, -2.04, 49.6], [-6.33, -1.05, 48.6], [-6.16, -4.45, 47.59], [-4.43, -0.25, 45.78], [-4.91, -2.85, 44.75], [-7.57, -2.65, 43.73], [-3.01, -2.05, 41.93], [-6.33, -1.05, 40.89], [-6.16, -4.45, 39.88], [-4.43, -0.25, 38.08], [-4.91, -2.85, 37.04], [-7.58, -2.63, 36.02], [-3.13, -2.09, 34.11], [-6.23, -1.16, 33.07], [-6.14, -4.6, 31.96], [-3.5, -11.05, 53.48], [-4.05, -13.6, 52.57], [-6.67, -13.41, 51.47], [-9.64, -12.85, 49.6], [-5.38, -11.86, 48.6], [-1.44, -0.85, 47.59], [-3.48, -11.06, 45.78], [-3.97, -13.66, 44.75], [-6.63, -13.46, 43.73], [-9.61, -12.86, 41.93], [-5.38, -11.86, 40.89], [-1.44, -0.85, 39.88], [-3.48, -11.06, 38.08], [-3.97, -13.66, 37.04], [-6.6, -13.5, 36.02], [-9.51, -13.03, 34.27], [-5.27, -11.97, 33.26], [-1.31, -0.94, 31.96], [-6.32, -7.44, 53.48], [-6.88, -10.0, 52.57], [-9.5, -9.8, 51.47], [-4.93, -9.25, 49.6], [-8.21, -8.26, 48.6], [-8.04, -11.66, 47.59], [-6.31, -7.45, 45.78], [-6.8, -10.06, 44.75], [-9.45, -9.86, 43.73], [-4.9, -9.26, 41.93], [-8.21, -8.26, 40.89], [-8.04, -11.66, 39.88], [-6.31, -7.45, 38.08], [-6.8, -10.06, 37.04], [-9.44, -9.89, 36.04], [-4.87, -9.39, 34.38], [-8.08, -8.24, 33.23], [-7.88, -11.8, 32.37]], "relaxed_positions_A": [[-4.71, -1.08, 7.39], [-6.59, -4.42, 7.0], [-4.71, -6.01, 7.65], [-6.6, -2.46, 8.06], [-4.71, -10.08, 8.67], [-6.65, -13.6, 7.3], [-4.73, -12.28, 8.63], [-6.59, -8.84, 8.65], [-4.71, -5.73, 10.08], [-6.6, -2.54, 10.3], [-4.72, -0.88, 10.78], [-6.59, -4.74, 10.92], [-4.71, -11.92, 10.9], [-6.6, -8.15, 10.98], [-4.71, -9.79, 11.69], [-6.59, -12.99, 11.68], [-4.71, -1.4, 13.18], [-6.6, -4.64, 13.19], [-4.71, -6.29, 13.8], [-6.6, -2.48, 13.94], [-4.71, -9.69, 13.95], [-6.6, -13.5, 14.08], [-4.71, -11.84, 14.69], [-6.6, -8.61, 14.7], [-4.71, -5.81, 16.2], [-6.6, -2.57, 16.21], [-4.71, -0.92, 16.82], [-6.6, -4.72, 16.96], [-4.71, -11.93, 16.97], [-6.6, -8.12, 17.1], [-4.71, -9.78, 17.72], [-6.6, -13.01, 17.72], [-4.71, -1.4, 19.23], [-6.6, -4.64, 19.23], [-4.71, -6.29, 19.84], [-6.6, -2.48, 19.98], [-4.71, -9.69, 19.99], [-6.6, -13.5, 20.12], [-4.71, -11.84, 20.74], [-6.6, -8.61, 20.74], [-4.71, -5.81, 22.25], [-6.6, -2.57, 22.25], [-4.71, -0.92, 22.86], [-6.6, -4.72, 23.0], [-4.71, -11.93, 23.01], [-6.6, -8.12, 23.15], [-4.71, -9.78, 23.76], [-6.6, -13.01, 23.76], [-4.69, -1.39, 25.3], [-6.56, -4.62, 25.29], [-4.67, -6.31, 25.92], [-6.51, -2.5, 26.16], [-4.75, -9.65, 26.01], [-6.72, -13.6, 26.18], [-4.81, -11.82, 26.68], [-6.65, -8.64, 26.78], [-4.75, -5.79, 28.33], [-6.29, -2.18, 28.44], [-4.17, -1.58, 29.78], [-6.53, -4.36, 28.47], [-4.31, -11.82, 28.82], [-6.69, -8.27, 29.21], [-4.77, -9.84, 29.8], [-7.12, -13.72, 29.39], [-0.94, -1.08, 7.39], [-2.82, -4.42, 7.0], [-8.48, -6.01, 7.65], [-2.83, -2.46, 8.06], [-8.48, -10.08, 8.67], [-10.42, -13.6, 7.3], [-8.5, -12.28, 8.63], [-2.82, -8.84, 8.65], [-8.48, -5.73, 10.08], [-2.83, -2.54, 10.3], [-0.95, -0.88, 10.78], [-2.82, -4.74, 10.92], [-8.48, -11.92, 10.9], [-2.83, -8.15, 10.98], [-8.48, -9.79, 11.69], [-10.36, -12.99, 11.68], [-0.94, -1.4, 13.18], [-2.83, -4.64, 13.19], [-8.48, -6.29, 13.8], [-2.83, -2.48, 13.94], [-8.48, -9.69, 13.95], [-10.36, -13.5, 14.08], [-8.48, -11.84, 14.69], [-2.83, -8.61, 14.7], [-8.48, -5.81, 16.2], [-2.83, -2.57, 16.21], [-0.94, -0.92, 16.82], [-2.83, -4.72, 16.96], [-8.48, -11.93, 16.97], [-2.83, -8.12, 17.1], [-8.48, -9.78, 17.72], [-10.36, -13.01, 17.72], [-0.94, -1.4, 19.23], [-2.83, -4.64, 19.23], [-8.48, -6.29, 19.84], [-2.83, -2.48, 19.98], [-8.48, -9.69, 19.99], [-10.36, -13.5, 20.12], [-8.48, -11.84, 20.74], [-2.83, -8.61, 20.74], [-8.48, -5.81, 22.25], [-2.83, -2.57, 22.25], [-0.94, -0.92, 22.86], [-2.83, -4.72, 23.0], [-8.48, -11.93, 23.01], [-2.83, -8.12, 23.15], [-8.48, -9.78, 23.76], [-10.36, -13.01, 23.76], [-0.9, -1.47, 25.27], [-2.81, -4.65, 25.27], [-8.42, -6.29, 25.93], [-2.82, -2.49, 26.06], [-8.52, -9.75, 26.02], [-10.5, -13.53, 26.15], [-8.61, -11.91, 26.75], [-2.85, -8.61, 26.76], [-8.35, -5.72, 28.31], [-2.5, -2.56, 28.32], [-0.59, -0.2, 28.97], [-2.82, -4.73, 28.46], [-8.84, -12.18, 29.02], [-2.86, -8.28, 29.21], [-8.56, -9.95, 29.67], [-10.6, -12.96, 30.24], [-1.58, -3.82, 53.47], [-2.13, -6.38, 52.56], [-4.76, -6.18, 51.46], [-7.72, -5.63, 49.59], [-3.47, -4.64, 48.58], [-3.3, -8.04, 47.57], [-1.57, -3.83, 45.77], [-2.06, -6.44, 44.73], [-4.71, -6.24, 43.72], [-7.69, -5.64, 41.92], [-3.47, -4.64, 40.88], [-3.3, -8.04, 39.87], [-1.57, -3.83, 38.06], [-2.06, -6.44, 37.03], [-4.71, -6.22, 36.04], [-7.65, -5.59, 34.13], [-3.43, -4.7, 33.02], [-3.15, -8.12, 32.5], [-4.41, -0.22, 53.47], [-4.96, -2.77, 52.56], [-7.58, -2.58, 51.46], [-3.01, -2.02, 49.59], [-6.3, -1.03, 48.58], [-6.12, -4.44, 47.57], [-4.4, -0.23, 45.77], [-4.88, -2.84, 44.73], [-7.54, -2.63, 43.72], [-2.98, -2.03, 41.92], [-6.3, -1.03, 40.88], [-6.12, -4.44, 39.87], [-4.4, -0.23, 38.06], [-4.88, -2.84, 37.03], [-7.55, -2.62, 36.04], [-3.02, -2.09, 34.1], [-6.19, -1.11, 33.19], [-6.05, -4.62, 32.02], [-3.46, -11.03, 53.47], [-4.02, -13.58, 52.56], [-6.64, -13.39, 51.46], [-9.61, -12.84, 49.59], [-5.35, -11.84, 48.58], [-1.41, -0.83, 47.57], [-3.45, -11.04, 45.77], [-3.94, -13.65, 44.73], [-6.6, -13.45, 43.72], [-9.58, -12.84, 41.92], [-5.35, -11.84, 40.88], [-1.41, -0.83, 39.87], [-3.45, -11.04, 38.06], [-3.94, -13.65, 37.03], [-6.6, -13.45, 36.03], [-9.53, -12.93, 34.33], [-5.25, -11.9, 33.33], [-1.3, -0.84, 32.2], [-6.29, -7.43, 53.47], [-6.84, -9.98, 52.56], [-9.47, -9.79, 51.46], [-4.9, -9.23, 49.59], [-8.18, -8.24, 48.58], [-8.01, -11.64, 47.57], [-6.28, -7.44, 45.77], [-6.77, -10.04, 44.73], [-9.42, -9.84, 43.72], [-4.87, -9.24, 41.92], [-8.18, -8.24, 40.88], [-8.01, -11.64, 39.87], [-6.28, -7.44, 38.06], [-6.77, -10.04, 37.03], [-9.44, -9.84, 36.05], [-4.86, -9.29, 34.42], [-8.02, -8.3, 33.32], [-7.88, -11.71, 32.44]], "largest_force_eV_per_A": 0.054}, "notes_on_the_results": {"warnings": ["Alone, the slab of CuSbS₂ has states deep in its gap, as a face that isn't fully reconstructed does. Its bare levels, the dipole and the work may therefore be far from a real surface's, and so may the line-up where the crystals hardly bond.", "The joined cell has rearranged, moving an atom of Sb in CuSbS₂ by 1.2 Å, and another search could end elsewhere."]}, "run_times": ["structure search with the learned potential PET-MAD and D3 (200 atoms): 482 s on 16 vCPUs (AMD EPYC).", "r²SCAN+rVV10 potentials and edges of a bulk crystal in our DFT code, 2 runs (3 to 16 atoms): 4 to 7 s each on 16 vCPUs (AMD EPYC).", "HSE06 band edges of a bulk crystal in our DFT code, 2 runs (3 to 16 atoms): 7 to 11 s each on 16 vCPUs (AMD EPYC).", "r²SCAN+rVV10 relaxation of a slab in our DFT code, 3 runs (72 to 200 atoms): 126 to 868 s each on 16 vCPUs (Intel Xeon).", "r²SCAN+rVV10 single point of a slab in our DFT code, 3 runs (72 to 200 atoms): 127 to 727 s each on 16 vCPUs (Intel Xeon)."]}